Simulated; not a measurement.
{"material": "P2/c ScNbO₄(110) on Pnma GdGaO₃(100)", "family": "junctions of semiconductors and insulators", "design": {"substrate": "GdGaO3", "film": "ScNbO4", "fit": 1}, "method": "One abrupt interface between two stoichiometric slabs in vacuum, at 0 K, with the film strained to the substrate. Indices are on the axes of each space group's standard setting. Each crystal was relaxed beforehand in r²SCAN+rVV10 in VASP. The learned potential PET-MAD ranked its faces and endings, and with D3 chose the arrangement, and but for magnetic metals and some other magnets set the film's thinning and inner displacements and each slab's far face, which DFT holds as they are. r²SCAN+rVV10 in our DFT code (PAW, 480 eV, dipole correction) relaxed up to 6 Å on each side of the interface, and the same atoms of each slab alone, for up to three pairs of endings. The values are those of the pair with the highest work of separation less the cost of its two cuts, which is the potential's less what the bare slabs gain in DFT. Band edges are those of the unstrained bulk crystals in HSE06, plus any spin–orbit shift from r²SCAN in VASP, lined up by the atoms' potentials in each slab's middle, and followed to the interface along any field there.", "check_against_measurements": {"summary": "The valence offsets were compared with published measurements on 103 pairs, whatever face was measured, and the conduction offsets on 40, many of them derived from measured gaps. They were 0.91 and 0.93 eV off (root mean square). Half of the valence offsets were within 0.38 eV, but 19 missed by over 1 eV, and the worst by 3.9 eV. Sorted afterwards, those with a face that is said to be made neutral by a partly filled plane, or with a warning of a field, did no better than predicting no change, and those with a gap of over 6 eV were about 1.2 eV off. The work and the dipole are unchecked. About a fifth of the library was added after this comparison: most of its magnets, ordered alloys and semimetals, every crystal of over 24 atoms, and those with Pr, Nd or a noble gas.", "properties": {"valence offset": {"bar": "missed, with a mean error in a change of 0.92 eV, against a bar of 0.35 and 1.76 for predicting no change", "least_change_taken_as_resolved": "0.95 eV"}, "conduction offset": {"bar": "missed, with a mean error in a change of 0.70 eV, against a bar of 0.35 and 1.42 for predicting no change", "least_change_taken_as_resolved": "0.95 eV"}}}, "known_limit": "Where our DFT code holds a lanthanide's 4f shell in the core, it uses pslibrary's PAW files with an added f projector. That projector was set by agreement with VASP, so a repeat in VASP isn't wholly independent.", "warnings": ["The 4f electrons of Gd are held in the core, as for a trivalent atom, by pslibrary's PAW files with an added f projector that was set by agreement with VASP.", "Nothing tests how far the two crystals would react in time, or whether this interface could be grown. Other faces, endings or oxygen contents can give very different values."], "caution": "Some of these results are doubtful; see the notes after them.", "substrate": {"formula": "GdGaO3", "space_group": "Pnma", "lattice_lengths_A": [5.528, 7.578, 5.285], "face": "(100)", "cells_in_the_ending": 1, "outer_planes_before_relaxing": "O₂, GdO at 0.8 Å, Ga₂O at 1.2 Å, Gd at 1.5 Å", "on_the_relaxed_bare_face": "each element's outermost atom lies at a depth of 0.0 Å for O, 0.6 Å for Gd and 1.0 Å for Ga", "hse06_gap_eV": 5.82, "r2scan_rvv10_gap_without_spin_orbit_coupling_eV": 4.77, "spin_orbit_coupling_included": true, "bare_ionisation_energy_eV": 7.8, "bare_electron_affinity_eV": 1.98}, "film": {"formula": "ScNbO4", "space_group": "P2/c", "lattice_lengths_A": [4.818, 5.673, 5.089], "face": "(110)", "cells_in_the_ending": 1, "outer_planes_before_relaxing": "ScNbO₂, O₂ at 0.8 Å, O₂ at 2.0 Å, ScNbO₂ at 2.7 Å", "on_the_relaxed_bare_face": "each element's outermost atom lies at a depth of 0.0 Å for O, 0.6 Å for Sc and 0.7 Å for Nb", "note": "The lattice lengths are the unstrained crystal's, and the bare levels the strained film's.", "hse06_gap_eV": 5.14, "r2scan_rvv10_gap_without_spin_orbit_coupling_eV": 4.0, "spin_orbit_coupling_included": true, "bare_ionisation_energy_eV": 8.03, "bare_electron_affinity_eV": 2.9}, "fit": "1 cell of ScNbO₄(110) on 1 of GdGaO₃(100), with [001] along [001], in 40.1 Å² and 130 atoms; the film is strained by +4.1% and +1.6% in the plane and −2.6% along its normal", "values": {"valence_offset_eV": 0.06, "conduction_offset_eV": -0.63, "work_of_separation_J_per_m2": 1.98, "shortest_distance_across_A": 1.95, "interface_dipole_eV": 0.29, "alignment": "between types I and II, as the two valence edges are nearly level"}, "standard_errors": {}, "definitions": {"valence_offset_eV": "The film's valence edge less the substrate's.", "conduction_offset_eV": "The film's conduction edge less the substrate's.", "work_of_separation_J_per_m2": "The energy to part the interface into two relaxed slabs, with the film still strained.", "shortest_distance_across_A": "The shortest distance between an atom of the substrate and one of the film.", "interface_dipole_eV": "How far joining raises the film's levels against the substrate's, from where a common vacuum level puts them."}, "search": ["the learned potential PET-MAD, with D3's dispersion, relaxed 32 placings, and has a work of separation of 1.97 J/m² for this one", "GdGaO₃ ends, before relaxing and in one cell of its face, in O₂, GdO at 0.8 Å, Ga₂O at 1.2 Å, Gd at 1.5 Å", "ScNbO₄ ends, before relaxing and in one cell of its face, in ScNbO₂, O₂ at 0.8 Å, O₂ at 2.0 Å, ScNbO₂ at 2.7 Å", "the potential has no spin, and was given Y in place of Gd"], "other_endings": [], "bonding": "shortest distance across 1.95 Å (O–Ga, the film's atom first); contacts within 1.17 times their covalent radii and 0.7 Å of both atoms' shortest: O–Ga 5.0 per nm² at 1.95–2.16 Å, Sc–O 7.5 per nm² at 2.12–2.22 Å, O–Gd 7.5 per nm² at 2.23–2.48 Å, Nb–O 5.0 per nm² at 2.32–2.51 Å, Sc–Ga 2.5 per nm² at 2.81 Å", "structure": {"cell_A": [[5.285, 0.0, 0.0], [0.0, 7.578, 0.0], [0.0, 0.0, 50.4]], "symbols": "O O Gd O Ga Ga O Gd O O O O Gd O Ga Ga O Gd O O O O Gd O Ga Ga O Gd O O O O Gd O Ga Ga O Gd O O O O Gd O Ga Ga O Gd O O O O Gd O Ga Ga O Gd O O O O Gd O Ga Ga O Gd O O O O Sc Nb O O O O Nb Sc O O O O Sc Nb O O O O Nb Sc O O O O Sc Nb O O O O Nb Sc O O O O Sc Nb O O O O Nb Sc O O O O Sc Nb O O O O Nb Sc O O", "substrate_atoms": 70, "positions_from_the_learned_potential_A": [[3.55, 3.64, 6.78], [3.55, 0.15, 6.78], [2.8, 5.69, 7.41], [0.56, 1.9, 7.39], [5.17, 0.13, 7.75], [5.17, 3.66, 7.74], [4.97, 5.68, 7.74], [2.69, 1.9, 7.87], [1.57, 4.18, 8.71], [1.57, 7.18, 8.71], [4.28, 3.39, 9.41], [4.28, 0.39, 9.41], [0.15, 5.68, 10.03], [2.08, 1.9, 10.18], [2.63, 0.02, 10.38], [2.63, 3.77, 10.38], [3.18, 5.68, 10.51], [5.2, 1.89, 10.79], [1.07, 4.2, 11.52], [1.07, 7.16, 11.52], [3.69, 3.4, 12.05], [3.69, 0.39, 12.05], [2.55, 5.68, 12.81], [0.53, 1.89, 12.99], [0.0, 0.0, 13.16], [0.0, 3.79, 13.16], [4.76, 5.68, 13.32], [2.73, 1.89, 13.51], [1.6, 4.18, 14.26], [1.6, 7.19, 14.26], [4.24, 3.4, 14.82], [4.24, 0.39, 14.82], [0.09, 5.68, 15.57], [2.12, 1.89, 15.76], [2.64, 0.0, 15.92], [2.64, 3.79, 15.92], [3.17, 5.68, 16.09], [5.2, 1.89, 16.27], [1.05, 4.18, 17.03], [1.05, 7.19, 17.03], [3.69, 3.4, 17.58], [3.69, 0.39, 17.58], [2.55, 5.68, 18.34], [0.53, 1.89, 18.52], [0.0, 0.0, 18.69], [0.0, 3.79, 18.69], [4.76, 5.68, 18.85], [2.73, 1.89, 19.03], [1.6, 4.18, 19.79], [1.6, 7.19, 19.79], [4.23, 3.39, 20.35], [4.24, 0.4, 20.34], [0.07, 5.66, 21.06], [2.07, 1.89, 21.23], [2.63, 0.01, 21.44], [2.65, 3.8, 21.47], [3.18, 5.69, 21.71], [5.19, 1.88, 21.79], [1.01, 4.15, 22.43], [0.98, 7.13, 22.56], [3.74, 3.31, 23.09], [3.6, 0.45, 23.06], [2.52, 5.93, 24.0], [0.63, 1.85, 24.07], [5.15, 7.47, 24.1], [0.08, 3.8, 24.05], [4.64, 5.58, 24.39], [2.75, 2.16, 24.71], [1.61, 4.31, 25.11], [1.09, 7.19, 25.6], [3.5, 1.23, 43.55], [3.04, 4.73, 43.62], [3.38, 6.75, 42.99], [3.0, 2.96, 42.92], [1.27, 2.59, 42.5], [5.16, 6.22, 42.37], [3.95, 3.25, 41.31], [2.31, 7.03, 41.31], [0.54, 6.11, 40.65], [0.46, 2.41, 40.68], [1.36, 4.43, 40.48], [4.81, 0.56, 40.46], [4.17, 5.75, 39.7], [2.3, 1.88, 39.69], [3.16, 3.95, 39.44], [3.14, 0.22, 39.55], [1.46, 6.8, 38.93], [4.92, 2.97, 38.81], [3.88, 0.22, 37.79], [2.09, 3.99, 37.68], [0.42, 2.94, 37.08], [0.37, 6.82, 37.15], [1.24, 1.27, 36.94], [4.67, 4.99, 36.91], [4.06, 2.61, 36.12], [2.21, 6.34, 36.09], [3.07, 0.78, 35.88], [3.03, 4.66, 35.96], [1.35, 3.61, 35.35], [4.85, 7.38, 35.24], [3.82, 4.62, 34.22], [2.04, 0.82, 34.1], [0.36, 7.34, 33.5], [0.31, 3.64, 33.57], [1.18, 5.67, 33.36], [4.62, 1.82, 33.33], [4.0, 7.01, 32.55], [2.15, 3.16, 32.51], [3.01, 5.19, 32.31], [2.97, 1.49, 32.38], [1.29, 0.44, 31.78], [4.79, 4.21, 31.67], [3.71, 1.45, 30.63], [1.94, 5.22, 30.54], [0.25, 4.24, 29.92], [0.22, 0.47, 30.04], [1.06, 2.54, 29.76], [4.53, 6.24, 29.79], [3.87, 3.85, 28.99], [2.01, 0.02, 28.92], [2.83, 2.05, 28.76], [2.88, 5.91, 28.78], [1.17, 4.95, 28.16], [4.66, 1.13, 28.16], [3.68, 5.85, 27.13], [1.89, 2.01, 26.87], [0.11, 1.47, 26.5], [0.23, 5.31, 26.4], [4.0, 0.54, 25.53], [4.62, 3.16, 25.98]], "relaxed_positions_A": [[3.55, 3.64, 6.78], [3.55, 0.15, 6.78], [2.8, 5.69, 7.41], [0.56, 1.9, 7.39], [5.17, 0.13, 7.75], [5.17, 3.66, 7.74], [4.97, 5.68, 7.74], [2.69, 1.9, 7.87], [1.57, 4.18, 8.71], [1.57, 7.18, 8.71], [4.28, 3.39, 9.41], [4.28, 0.39, 9.41], [0.15, 5.68, 10.03], [2.08, 1.9, 10.18], [2.63, 0.02, 10.38], [2.63, 3.77, 10.38], [3.18, 5.68, 10.51], [5.2, 1.89, 10.79], [1.07, 4.2, 11.52], [1.07, 7.16, 11.52], [3.69, 3.4, 12.05], [3.69, 0.39, 12.05], [2.55, 5.68, 12.81], [0.53, 1.89, 12.99], [0.0, 0.0, 13.16], [0.0, 3.79, 13.16], [4.76, 5.68, 13.32], [2.73, 1.89, 13.51], [1.6, 4.18, 14.26], [1.6, 7.19, 14.26], [4.24, 3.4, 14.82], [4.24, 0.39, 14.82], [0.09, 5.68, 15.57], [2.12, 1.89, 15.76], [2.64, 0.0, 15.92], [2.64, 3.79, 15.92], [3.17, 5.68, 16.09], [5.2, 1.89, 16.27], [1.05, 4.18, 17.03], [1.05, 7.19, 17.03], [3.69, 3.4, 17.58], [3.69, 0.39, 17.58], [2.55, 5.68, 18.34], [0.53, 1.89, 18.52], [0.0, 0.0, 18.69], [0.0, 3.79, 18.69], [4.76, 5.68, 18.85], [2.73, 1.89, 19.03], [1.6, 4.18, 19.79], [1.6, 7.19, 19.79], [4.23, 3.41, 20.35], [4.24, 0.38, 20.34], [0.07, 5.66, 21.08], [2.11, 1.89, 21.27], [2.64, 0.0, 21.45], [2.65, 3.8, 21.48], [3.16, 5.69, 21.7], [5.19, 1.87, 21.8], [1.04, 4.15, 22.49], [1.0, 7.16, 22.58], [3.75, 3.35, 23.11], [3.62, 0.44, 23.08], [2.52, 5.87, 24.0], [0.59, 1.85, 24.11], [5.17, 7.47, 24.13], [0.08, 3.78, 24.09], [4.68, 5.58, 24.41], [2.75, 2.12, 24.73], [1.6, 4.27, 25.19], [1.13, 7.18, 25.62], [3.49, 1.21, 43.6], [3.03, 4.7, 43.67], [3.37, 6.72, 43.04], [2.99, 2.94, 42.97], [1.26, 2.57, 42.55], [5.15, 6.2, 42.42], [3.94, 3.23, 41.36], [2.29, 7.01, 41.36], [0.53, 6.08, 40.69], [0.45, 2.38, 40.72], [1.35, 4.4, 40.52], [4.8, 0.54, 40.51], [4.16, 5.72, 39.74], [2.29, 1.85, 39.74], [3.14, 3.92, 39.49], [3.13, 0.19, 39.59], [1.45, 6.77, 38.97], [4.91, 2.95, 38.85], [3.86, 0.2, 37.84], [2.08, 3.97, 37.73], [0.4, 2.92, 37.12], [0.36, 6.8, 37.19], [1.22, 1.24, 36.98], [4.66, 4.97, 36.96], [4.04, 2.59, 36.17], [2.19, 6.32, 36.14], [3.06, 0.76, 35.93], [3.01, 4.64, 36.0], [1.34, 3.59, 35.4], [4.84, 7.36, 35.29], [3.81, 4.6, 34.26], [2.02, 0.8, 34.15], [0.35, 7.32, 33.55], [0.3, 3.62, 33.62], [1.17, 5.65, 33.41], [4.61, 1.79, 33.38], [3.99, 6.99, 32.59], [2.14, 3.14, 32.56], [3.0, 5.16, 32.36], [2.96, 1.47, 32.43], [1.28, 0.41, 31.82], [4.78, 4.18, 31.71], [3.7, 1.44, 30.68], [1.93, 5.2, 30.59], [0.25, 4.24, 29.97], [0.22, 0.46, 30.08], [1.05, 2.54, 29.8], [4.53, 6.23, 29.82], [3.86, 3.84, 29.04], [2.01, -0.01, 28.97], [2.83, 2.03, 28.81], [2.88, 5.88, 28.8], [1.17, 4.94, 28.2], [4.66, 1.12, 28.2], [3.68, 5.83, 27.16], [1.89, 1.98, 26.92], [0.1, 1.47, 26.54], [0.24, 5.32, 26.44], [4.03, 0.5, 25.58], [4.6, 3.15, 26.02]], "largest_force_eV_per_A": 0.007}, "notes_on_the_results": {"warnings": ["The joined cell has rearranged, moving an atom of O in ScNbO₄ by 2.7 Å, and another search could end elsewhere."]}, "run_times": ["structure search with the learned potential PET-MAD and D3 (130 atoms): 244 s on 16 vCPUs (AMD EPYC).", "r²SCAN+rVV10 potentials and edges of a bulk crystal in our DFT code (20 atoms): 6 s on 16 vCPUs (AMD EPYC).", "HSE06 band edges of a bulk crystal in our DFT code (20 atoms): 21 s on 60 vCPUs (AMD EPYC).", "r²SCAN+rVV10 potentials and edges of a bulk crystal in our DFT code (12 atoms): 5 s on 16 vCPUs (AMD EPYC).", "HSE06 band edges of a bulk crystal in our DFT code (12 atoms): 7 s on 16 vCPUs (AMD EPYC).", "r²SCAN+rVV10 relaxation of a slab in our DFT code, 2 runs (70 to 130 atoms): 172 to 960 s each on 16 vCPUs (AMD EPYC).", "r²SCAN+rVV10 single point of a slab in our DFT code, 2 runs (70 to 130 atoms): 70 to 343 s each on 16 vCPUs (AMD EPYC).", "r²SCAN+rVV10 relaxation of a slab in our DFT code (60 atoms): 47 s on 16 vCPUs (AMD EPYC).", "r²SCAN+rVV10 single point of a slab in our DFT code (60 atoms): 25 s on 16 vCPUs (AMD EPYC)."]}